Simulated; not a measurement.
{"formula": "CuCoHfS4", "space_group": "Imma", "property": "phonon spectrum", "method": {"name": "harmonic phonons by finite displacements in r²SCAN", "program": "Our DFT code for the forces and phonopy 4.13 for the interpolation, with our own scripts for the force constants and sums", "known_error": "In our tests of r²SCAN, 11 of 136 crystals with a measured structure had an imaginary mode, and in 7 crystals whose lowest mode was at 20i to 73i cm⁻¹, VASP's lay within 9 cm⁻¹ of it."}, "notes": ["The force constants are from frozen waves at 5 distinct wavevectors, on a superlattice that is at least 14 Å across.", "The LO–TO splitting is from Born charges and ε∞ found by perturbation theory in our DFT code with r²SCAN.", "The zone's boundary is listed only where a wave doubles the cell.", "The dispersion's lines are in the reciprocal axes of the conventional cell, and run from Γ up to the wave that doubles the primitive cell. A point with * is interpolated, which is least sure for the lowest branches, and can make a real mode imaginary. At ζ = 0 the longitudinal modes have their shift for that direction. A mode with * that lies below the lowest calculated one may be the interpolation's own error.", "A negative frequency is an imaginary one.", "Wavevectors q are in the reciprocal axes of the conventional cell.", "The values leave out spin–orbit coupling.", "The remaining notes are on the crystal's structure and ground state.", "r²SCAN puts Cu's and Ag's filled d levels too high, so such a compound's gap is typically 0.6 to 1.1 eV too narrow, and can close."], "caution": "Some of these results are doubtful; see the notes after them.", "values": {"has_imaginary_modes": true, "most_imaginary_frequency_cm-1": -27, "most_imaginary_at": "Γ", "highest_frequency_cm-1": 413, "optical_frequencies_at_gamma_cm-1": [-27, 45, 62, 69, 78, 108, 108, 114, 119, 126, 158, 161, 166, 177, 218, 227, 228, 234, 247, 255, 262, 268, 270, 278, 278, 284, 292, 296, 306, 310, 314, 340, 348, 348, 349, 358, 370, 397, 413], "frequencies_at_zone_boundary_cm-1": {"q = (0, 1/2, 1/2)": [-24, 31, 38, 53, 72, 86, 90, 93, 99, 114, 127, 141, 162, 167, 167, 171, 173, 173, 205, 242, 246, 250, 251, 253, 264, 271, 273, 278, 285, 293, 296, 304, 308, 332, 334, 343, 355, 362, 371, 378, 389, 390], "q = (0, 0, 1)": [-8, 37, 42, 45, 67, 78, 105, 112, 112, 115, 130, 145, 157, 161, 171, 180, 191, 199, 228, 228, 247, 250, 253, 262, 263, 264, 270, 279, 290, 290, 292, 295, 295, 333, 337, 338, 343, 354, 361, 371, 389, 406], "q = (1/2, 0, 1/2)": [31, 44, 45, 51, 65, 74, 96, 100, 114, 116, 121, 128, 138, 150, 160, 174, 187, 226, 233, 237, 247, 252, 260, 266, 269, 276, 276, 285, 288, 293, 295, 297, 299, 316, 338, 341, 351, 352, 355, 369, 401, 402], "q = (1/2, 1/2, 0)": [42, 42, 63, 63, 84, 84, 106, 106, 116, 116, 129, 129, 144, 144, 170, 170, 171, 171, 241, 241, 258, 258, 260, 260, 272, 272, 278, 278, 285, 285, 295, 295, 313, 313, 344, 344, 348, 348, 380, 380, 385, 385]}, "dispersion_cm-1": {"(ζ, 0, 0)": {"ζ = 0": [0, 0, 0, 27, 45, 69, 69, 78, 109, 109, 114, 119, 126, 158, 166, 173, 177, 227, 228, 234, 247, 247, 255, 262, 268, 270, 278, 278, 292, 294, 296, 306, 310, 314, 340, 348, 349, 349, 358, 370, 397, 413], "ζ = 1/2*": [37, 44, 45, 49, 84, 85, 90, 101, 112, 116, 120, 120, 129, 153, 161, 176, 181, 225, 231, 236, 249, 254, 257, 267, 268, 274, 281, 288, 288, 289, 290, 295, 304, 324, 339, 342, 346, 349, 353, 370, 401, 403], "ζ = 1": [-8, 37, 42, 45, 67, 78, 105, 112, 112, 115, 130, 145, 157, 161, 171, 180, 191, 199, 228, 228, 247, 250, 253, 262, 263, 264, 270, 279, 290, 290, 292, 295, 295, 333, 337, 338, 343, 354, 361, 371, 389, 406]}, "(0, ζ, 0)": {"ζ = 0": [-27, 0, 0, 0, 45, 62, 76, 78, 108, 114, 115, 119, 126, 158, 161, 166, 178, 218, 227, 228, 234, 247, 255, 264, 268, 270, 278, 278, 284, 296, 300, 306, 310, 314, 340, 348, 349, 356, 358, 370, 397, 413], "ζ = 1/3*": [-29, 34, 39, 48, 71, 72, 89, 92, 98, 115, 115, 127, 136, 161, 164, 165, 172, 196, 211, 239, 242, 245, 256, 262, 264, 272, 274, 280, 281, 298, 298, 300, 313, 325, 342, 343, 348, 364, 367, 372, 389, 404], "ζ = 1/2*": [-27, 41, 49, 50, 79, 86, 89, 98, 101, 113, 126, 134, 161, 165, 166, 167, 169, 177, 206, 245, 245, 246, 247, 259, 265, 272, 274, 277, 284, 294, 295, 301, 310, 333, 339, 344, 345, 364, 371, 380, 386, 392], "ζ = 1": [-8, 37, 42, 45, 67, 78, 105, 112, 112, 115, 130, 145, 157, 161, 171, 180, 191, 199, 228, 228, 247, 250, 253, 262, 263, 264, 270, 279, 290, 290, 292, 295, 295, 333, 337, 338, 343, 354, 361, 371, 389, 406]}, "(0, 0, ζ)": {"ζ = 0": [-27, 0, 0, 0, 45, 62, 69, 105, 109, 109, 114, 123, 126, 161, 166, 171, 177, 218, 227, 229, 234, 247, 255, 262, 268, 270, 278, 284, 287, 292, 296, 306, 310, 314, 340, 348, 348, 349, 362, 370, 398, 413], "ζ = 1/2*": [-10, 28, 37, 43, 68, 70, 85, 95, 111, 116, 121, 133, 134, 165, 170, 178, 179, 208, 230, 231, 232, 255, 255, 261, 265, 273, 274, 280, 284, 288, 296, 302, 307, 317, 337, 340, 352, 354, 363, 368, 394, 409], "ζ = 1": [-8, 37, 42, 45, 67, 78, 105, 112, 112, 115, 130, 145, 157, 161, 171, 180, 191, 199, 228, 228, 247, 250, 253, 262, 263, 264, 270, 279, 290, 290, 292, 295, 295, 333, 337, 338, 343, 354, 361, 371, 389, 406]}}, "density_of_states": {"bin_width_cm-1": 25, "percent_of_modes": [1, 6, 5, 5, 9, 5, 8, 3, 2, 7, 12, 13, 4, 7, 7, 4, 1], "percent_imaginary": 0.5}, "mean_frequency_cm-1": null, "zero_point_energy_meV_per_atom": null, "vibrational_entropy_J_per_K_mol_atoms": null, "isochoric_heat_capacity_J_per_K_mol_atoms": null}, "structure": {"cell": {"a": 7.086, "b": 7.061, "c": 9.896}, "sites": [["Cu", "4e", 0, 0.25, 0.619], ["Co", "4a", 0, 0, 0], ["Hf", "4c", 0.25, 0.25, 0.25], ["S", "8h", 0, -0.0011, 0.2362], ["S", "8i", 0.2192, 0.25, 0.9957]], "relaxed_in": "r²SCAN", "starting_structure": "a guess, made by putting other elements into a known structure and scaling its cell"}, "ground_state": {"method": "r²SCAN", "program": "our DFT code", "energy_above_hull_meV_per_atom": 54, "magnetic_order": "none"}, "notes_on_the_results": {"notes": ["There are imaginary modes at 3 of the 5 wavevectors that were calculated. The lowest calculated mode is 27i cm⁻¹ at Γ. It has 64% of its kinetic energy on Hf, 21% on Cu and 11% on S. So the crystal would distort at 0 K, unless zero-point motion prevents it. Heat can make such a structure stable, which harmonic phonons can't show.", "The optical frequencies at Γ are without the shift of the longitudinal modes, which takes none above the highest.", "The sums over the modes don't count as values, since they need every mode to be real. With every imaginary mode, which is 0.5% of all, taken as a real one of the same size, the sums over the zone give a mean frequency of 221 cm⁻¹, a zero-point energy of 41.1 meV per atom, and at 298 K an entropy of 29.2 and a heat capacity of 22.3 J/(K·mol of atoms)."]}, "run_times": {"this_property": ["Our DFT code, r²SCAN single point (14 atoms, 6×6×6 k-mesh): 34 s on 4 vCPUs (AMD EPYC).", "Our DFT code, r²SCAN single point, 65 runs: from 18 s (14 atoms, 6×6×6 k-mesh) to 2.0 min (28 atoms, 108 k-points) on 16 vCPUs, summing to 51 min.", "Our DFT code, r²SCAN DFPT permittivity and Born charges with their ground state (14 atoms, 180 k-points, 1,000-point k-mesh for the density and further k-points of its own for the field's response): 3.3 min on 16 vCPUs (AMD EPYC).", "phonopy, phonon spectrum and thermal properties from given force constants (14 atoms): 5 s on 4 vCPUs (AMD EPYC).", "phonopy, phonon density of states from given force constants (14 atoms): 3 s on 4 vCPUs (AMD EPYC).", "phonopy, phonon dispersion from given force constants (14 atoms): 2 s on 4 vCPUs (AMD EPYC).", "Together these used 14 vCPU-hours."]}}